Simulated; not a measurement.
{"formula": "NiPS", "space_group": "Pmn2_1", "property": "magnetic ordering temperature, exchange couplings and magnons", "method": {"name": "r²SCAN linear response, with a classical Monte Carlo", "program": "The DFT code and UppASD 6.0.2"}, "notes": ["The spins are turned slightly, with all the electrons free to relax, and the energy is mapped on E = −Σ J e·e over pairs of unit vectors, so a positive J favours parallel spins.", "The response is on a k-mesh of 1,296 points, with 72 empty bands and a smearing of 0.1 eV.", "The model leaves out anisotropy, which can hold a collinear order against a small gain.", "The Curie–Weiss temperature is much rougher than an ordering temperature, and can have the wrong sign where couplings compete.", "A coupling's neighbours are the number of such pairs that an atom of its first site has, on average."], "caution": "Some of these results are doubtful; see the notes after them.", "values": {"curie_temperature_K": null, "mean_field_temperature_K": null, "curie_weiss_temperature_K": 125, "model_keeps_the_order": false, "magnon_bandwidth_meV": null, "mean_spins_with_what_they_induce_μB": {"Ni": 0.59}, "chief_couplings": [{"pair": "Ni–Ni", "distance_Å": 3.46, "neighbours": 2, "J_meV": 6.2}, {"pair": "Ni–Ni", "distance_Å": 3.91, "neighbours": 4, "J_meV": 4.83}, {"pair": "Ni–Ni", "distance_Å": 4.04, "neighbours": 4, "J_meV": -0.48}, {"pair": "Ni–Ni", "distance_Å": 5.75, "neighbours": 4, "J_meV": 2.62}, {"pair": "Ni–Ni", "distance_Å": 6.27, "neighbours": 4, "J_meV": -2.19}, {"pair": "Ni–Ni", "distance_Å": 6.5, "neighbours": 4, "J_meV": 1.25}, {"pair": "Ni–Ni", "distance_Å": 6.93, "neighbours": 2, "J_meV": 1.0}, {"pair": "Ni–Ni", "distance_Å": 7.16, "neighbours": 2, "J_meV": -2.47}, {"pair": "Ni–Ni", "distance_Å": 7.16, "neighbours": 2, "J_meV": 0.95}]}, "structure": {"cell": {"a": 3.463, "b": 4.588, "c": 5.496}, "sites": [["Ni", "2a", 0, 0.238, 0], ["P", "2a", 0, 0.056, 0.384], ["S", "2a", 0, 0.4305, 0.6142]], "relaxed_in": "r²SCAN", "starting_structure": "a guess, made by putting other elements into a known structure and scaling its cell"}, "ground_state": {"method": "r²SCAN", "program": "dft", "energy_above_hull_meV_per_atom": 31, "magnetic_order": "ferromagnetic", "kind_of_order_is_decided_in_this_method": false}, "notes_on_the_results": {"notes": ["In this calculation it is a metal.", "All of one atom's couplings add up to: Ni +32.3 meV. The model fades them out between 7 and 14 Å, and each sum is of the faded ones, though the chief couplings are given whole.", "Cooled in UppASD, the model ends in a spiral with a period of about 18 Å, 2.4 meV per spin below this order. That gain is 12.9% of the cooled state's energy. In that state the Ni–Ni pairs at 5.75 Å that are parallel in this order have a mean cosine of 0.00, and the Ni–Ni pairs at 7.16 Å that are parallel in this order have a mean cosine of 0.00.", "In a classical Monte Carlo (UppASD) the cooled state orders at 97 K, against 143 K in mean field. Since that state isn't the collinear order that was calculated, neither of its temperatures is given as a value. Couplings from small turns may not hold so far from the calculated order, so they suggest only that turning some spins would lower it. Moments this small change their size as they turn, which the model leaves out, so the temperatures may be wrong by a factor of two or more.", "The remaining notes are on the crystal's structure and ground state.", "The crystal's relaxation began in space group P2_1 with 6 atoms in the primitive cell, and ended within 0.03 Å of the higher symmetry of space group Pmn2_1.", "The crystal lies 31 meV per atom above another structure of this formula, one built by analogy with a form of PdPS, in space group Pbcn.", "The magnetic order is undecided, since the lowest states are too close to rank with confidence. DFT often gives a metal weak moments that the real one lacks, so this one's may not be real."]}, "run_times": {"this_property": ["r²SCAN single point (6 atoms, 180 k-points, spin-polarised, light settings): 22 s on 4 vCPUs (Intel Xeon).", "r²SCAN single point with exchange couplings (6 atoms, 1,296 k-points, spin-polarised): 21 min on 16 vCPUs (Intel Xeon).", "UppASD, classical Heisenberg Monte Carlo temperature scan with the model's ground state (2 spins and 250 couplings per cell, supercells of some thousands of spins): 39 s on 16 vCPUs (Intel Xeon).", "Together these used 5.9 vCPU-hours."]}}